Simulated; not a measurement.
{"formula": "Y3CuGa2Al3", "space_group": "P-62m", "property": "orbital make-up of the electronic states", "method": {"name": "r²SCAN, with Löwdin's projections of the states", "program": "our DFT code", "known_error": "In our tests on 61 crystals, our DFT code and VASP agreed within 0.05 eV on a centre and 1 point on a share nine times in ten, but another choice of orbitals often changes a share by 10 to 60% of itself, and typically moves a centre by 0.1 eV, or by 0.3 for an early metal's d and 0.7 for a metal's p."}, "notes": ["Our DFT code projects the states on free atoms' orbitals, made orthogonal by Löwdin's method, and our own script averages over energy, so counts and shares are approximate.", "A shell's centre is the mean energy of the middle 80% of its filled states, over all its element's atoms, and its marks are the means around their 10% and 90% points. Its count includes its share of the bonds, so a formally empty shell has one too.", "Energies are from the Fermi level, and states are counted down to −12 eV, or −17 for Y 4d, Ga 4s, Ga 4p and Al 3p. A shell may have gaps between its marks, so its centre is a mean and needn't be a level. Weight in a distant band can pull a mark far out, and the centre too.", "Densities of states are of both spins, and are converged to about 5%, except beside narrow peaks and in dips. Those at the Fermi level are averaged over about 0.1 eV, so beside a steep edge they take in its tail.", "The rest of the states lies in shells that aren't named, such as most elements' outer s, or in no orbital, as between the atoms. Most metals' empty p shells aren't projected on, so their neighbours' counts and shares take in part of that weight.", "The d shell of Y is wide enough to take in part of the neighbours' states, so its weight in the filled states and at the Fermi level can be too high."], "structure": {"cell": {"a": 6.952, "c": 4.249}, "sites": [["Y", "3f", 0.4105, 0, 0], ["Cu", "1a", 0, 0, 0], ["Ga", "2d", "1/3", "2/3", 0.5], ["Al", "3g", 0.7658, 0, 0.5]], "relaxed_in": "r²SCAN", "starting_structure": "a guess, made by putting other elements into another crystal's structure, and relaxing or resizing it with learned potentials"}, "values": {"filled_shells": {"Y 4d": {"electrons_per_atom": 2.2, "centre_eV": -2.27, "lower_mark_eV": -6.2, "upper_mark_eV": -0.5}, "Cu 3d": {"electrons_per_atom": 9.7, "centre_eV": -3.82, "lower_mark_eV": -4.4, "upper_mark_eV": -3.1}, "Ga 4s": {"electrons_per_atom": 1.1, "centre_eV": -6.74, "lower_mark_eV": -8.5, "upper_mark_eV": -3.3}, "Ga 4p": {"electrons_per_atom": 2.4, "centre_eV": -2.39, "lower_mark_eV": -5.8, "upper_mark_eV": -0.9}, "Al 3p": {"electrons_per_atom": 2.3, "centre_eV": -3.15, "lower_mark_eV": -7.2, "upper_mark_eV": -0.9}}, "states_at_the_fermi_level_per_eV_per_atom": 0.47, "mean_states_per_eV_per_atom_in_ranges_from_the_fermi_level": {"−1.5 to 0 eV": 0.53, "−0.3 to 0 eV": 0.38, "0 to 0.3 eV": 0.38, "0 to 1.5 eV": 0.42}, "shares_at_the_fermi_level_percent": {"Y 4d": 45, "Al 3p": 21, "Ga 4p": 15, "Cu 3d": 4, "Ga 4s": 3, "the rest": 12}, "states_at_the_fermi_level_per_eV_per_atom_of_its_element": {"Y 4d": 0.64, "Cu 3d": 0.18, "Ga 4s": 0.064, "Ga 4p": 0.31, "Al 3p": 0.29}}, "ground_state": {"method": "r²SCAN", "program": "our DFT code", "energy_above_hull_meV_per_atom": 0, "magnetic_order": "none"}, "notes_on_the_results": {"notes": ["Within 1.5 eV of the Fermi level the density of states, per eV and atom and averaged over about 0.1 eV, is highest (0.99) at −1.25 eV. It stays above half of that from −1.73 to −0.93 eV, which reaches beyond those 1.5 eV. Within 1.5 eV of the Fermi level it is lowest (0.23) at −0.45 eV."]}, "run_times": {"this_property": ["Our DFT code, r²SCAN single point with density of states (9 atoms, 324 k-points, 1,936-point k-mesh for the density of states): 26 s on 16 vCPUs (AMD EPYC)."]}}